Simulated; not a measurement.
{"reaction": "Ni(iPr-dad)2 + CH3 → Ni(CH3CH(CH2)NCHCHNCH(CH3)CH3)(iPr-dad) + CH4", "what": "Abstraction in the gas: CH3 takes H from C.", "abbreviations": {"iPr-dad": "1,4-diisopropyl-1,4-diazabutadiene, C8H16N2"}, "about": "One reaction of two uncharged molecules in the gas. The first is a precursor for atomic layer or chemical vapour deposition, a fragment of one or the product of its earlier exchanges, and the other a co-reactant, etchant, by-product or radical that it may meet. Such reactions run where doses overlap, and are only analogues of those on a surface. The reaction was listed by rule, so the same pair may react faster in another way, and its molecules may never have been made. Each is taken as a monomer, though some, such as BH3 and many of Al's, dimerise. Formulas show which atoms are joined, and no multiple bonds.", "method": {"program": "PySCF 2.15.1, in Gaussian basis sets with density fitting. Elements beyond Kr have scalar-relativistic core potentials, and lighter ones no relativity.", "search": "The learned potential OrbMol-v2 searched each molecule's shapes, conformers and spins. It sought the path from random guesses with the bonds half made, and by drawing the free molecules together, and followed each saddle down on both sides. Isomers of one complex are taken to interconvert freely.", "structures": "The lowest few forms of each molecule and the lowest path's saddles were relaxed in ωB97X-D3(BJ), in def2-TZVP with def2-SVP on C and H. So were that path's intermediates, and the reactants' complex and the deepest one where the potential binds them by over 34 kJ/mol, in one whole spin. That functional also gave the harmonic vibrations (by finite differences), the dipoles, the Mayer bond orders and the Hirshfeld charges, whose free atoms are spherical, spin-restricted Hartree–Fock ones. A structure that is marked as repeated is ωB97X-V's instead, as are its vibrations.", "energies": "Single points on those structures in def2-TZVPD, with no counterpoise correction. ωB97M-V is the main method, and each molecule has the spin that is lowest in it. Open shells are unrestricted, and so is a singlet saddle, pair's complex or molecule with a partly filled d shell, where ωB97X-D3(BJ) finds that lower. Those states were tested for stability only in that functional, from which the others start. The d⁰ molecules of Cr, Ru and Os were tested too, unless a doubt says otherwise, but are taken as open shells only where all four functionals prefer that by 8 kJ/mol or more, since exact exchange favours it. Other singlet molecules are restricted and untested. r²SCAN has no exact exchange, and usually puts barriers too low. Spin–orbit coupling is left out, but for the levels of free O, OH and halogen atoms, which are from separate first-order PBE0 runs in our DFT code.", "thermal_terms": "Ideal gases at 1 bar, of rigid rotors with unscaled harmonic vibrations, each in one conformer. The entropy of modes under about 100 cm⁻¹ is damped by Grimme's formula. All the methods share these terms."}, "known_errors": ["Against measurements on small molecules, ωB97M-V missed three of our five marks. Its reaction enthalpies are off by 7 kJ/mol on average (8%) in 27 cases with no transition metal, which passed, and by 20 (24%) in 14 with one, which missed. Its 16 rates of abstraction are off threefold on average, which passed. Its 12 other rates are off twentyfold, and their changes between like cases by 106%, which missed. The worst are its only two of transition metals: Ti(NMe2)4 with NH3 is ten million times too slow, for no known reason, and Fe(CO)4 with H2, which changes spin, 20,000 times too fast. Its 20 activation energies are off by 7 kJ/mol (42%), which missed. In that order CCSD(T), which lacks that Ti case, is off by 6%, 16%, elevenfold, eightfold and 21%. Four more cases have no calculated rate. Nearly all the rates are of silanes and germanes, and none is of Mo, W, Ru, Rh or Ir, nor of an exchange between centres, a silylation, an addition to an oxo or a transfer of O.", "In 47 random cases with a rate, most of them small, a separate search from other random starts gave one over ten times higher in 1 (2%), by 300,000 times, and over ten times lower in 2.", "DFT refines only the potential's lowest saddle for a stage, unless that fails. "], "molecules": {"Ni(iPr-dad)2": {"repeated": "So it was repeated in ωB97X-V, which gave any structure and vibrations here. ", "spin": "singlet", "other_spins_over_it_kJ_mol": {"triplet, as one determinant that mixes spins (⟨S²⟩ is 2.83 in ωB97M-V), so the pure spin's gap can be far from this": {"ωB97M-V": 21.5, "PW6B95-D3(BJ)": 21.8, "PBE0-D3(BJ)": 19.7, "r²SCAN-D4": 34.6}}, "reacting_bonds": ["C–H 1.10 Å, order 0.97"], "charges_e": ["Ni +0.24", "C -0.12"], "dipole_D": 0.12, "symmetry_number": 1}, "CH3": {"spin": "doublet", "dipole_D": 0.0, "symmetry_number": 6}, "Ni(CH3CH(CH2)NCHCHNCH(CH3)CH3)(iPr-dad)": {"spin": "doublet", "other_spins_over_it_kJ_mol": {"quartet": {"ωB97M-V": 16.2, "PW6B95-D3(BJ)": 13.8, "PBE0-D3(BJ)": 7.6, "r²SCAN-D4": 35.0}}, "charges_e": ["Ni +0.10"], "dipole_D": 3.79, "symmetry_number": 1}, "CH4": {"spin": "singlet", "reacting_bonds": ["C–H 1.10 Å, order 1.00"], "dipole_D": 0.0, "symmetry_number": 12}}, "reaction_enthalpy_at_298_K_kJ_mol": {"ωB97M-V": -17.0, "PW6B95-D3(BJ)": -16.4, "PBE0-D3(BJ)": 2.3, "r²SCAN-D4": -5.8, "range": "19.3 kJ/mol, 186% of their mean size", "signs": "differ"}, "of_which_zero_point_kJ_mol": 21.1, "reaction_entropy_at_298_K_J_mol_K": -31.9, "ωB97M-V_reaction_free_energy_at_1_bar_kJ_mol": {"100 °C": -5.3, "200 °C": -2.2, "300 °C": 1.1, "400 °C": 4.5}, "paths": [{"whole_spin": "doublet", "tries": 224, "path": "The lowest found, which DFT didn't confirm whole, so it has no rate. A lower one may exist.", "stages": [{"no_saddle_in_DFT": "The potential has one between the reactants' complex and the products' complex. Its run crashed, or ran out of time or memory."}]}], "doubts": ["Some of these results are doubtful; see the notes after them."], "notes_on_the_results": {"doubts": ["Ni(iPr-dad)2 mixes spins (⟨S²⟩ is 1.64 in ωB97M-V, for 0), so one determinant describes it poorly, and nothing was projected out.", "In ωB97X-D3(BJ) Ni(CH3CH(CH2)NCHCHNCH(CH3)CH3)(iPr-dad) has a doublet form at least 81 kJ/mol lower, in which a new C–C bond has formed, so it may not last."]}, "run_times": ["search over shapes, conformers and spins, with the learned potential OrbMol-v2, 2 runs (52 to 53 atoms): 805 to 1,147 s each on 16 vCPUs (AMD EPYC).", "a molecule's relaxations in PySCF, with no result as it passed its time limit, 2 runs: 60,004 s each on 32 vCPUs (AMD EPYC).", "ωB97X-D3(BJ) relaxations and vibrations, and single points in four functionals, in PySCF, 2 runs (52 to 53 atoms): 46,804 to 56,737 s each on 60 vCPUs (Intel Xeon).", "search over shapes, conformers and spins, with the learned potential OrbMol-v2, 2 runs (4 to 5 atoms): 9 to 13 s each on 4 vCPUs (AMD EPYC, Intel Xeon).", "ωB97X-D3(BJ) relaxations and vibrations, and single points in four functionals, in PySCF, 2 runs (4 to 5 atoms): 15 to 17 s each on 4 vCPUs (AMD EPYC).", "search for a reaction's path, with the learned potential OrbMol-v2 (57 atoms): 2,900 s on 16 vCPUs (Intel Xeon).", "a saddle search in PySCF, with no result as it passed its time limit: 60,004 s on 32 vCPUs (Intel Xeon).", "a saddle search in PySCF, with no result as it passed its time limit: 60,004 s on 60 vCPUs (Intel Xeon).", "a complex's relaxation in PySCF, with no result as it passed its time limit: 60,004 s on 32 vCPUs (AMD EPYC).", "ωB97X-D3(BJ) relaxation of a complex, its vibrations, and single points in four functionals, in PySCF (57 atoms): 33,935 s on 60 vCPUs (Intel Xeon).", "search for a reaction's path, with the learned potential OrbMol-v2 (57 atoms): 3,710 s on 32 vCPUs (AMD EPYC).", "a repeat in ωB97X-V in PySCF, with no result as it passed its time limit: 60,004 s on 32 vCPUs (AMD EPYC).", "ωB97X-V relaxations and vibrations, and single points in four functionals, in PySCF (53 atoms): 39,902 s on 60 vCPUs (Intel Xeon)."]}